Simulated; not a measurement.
{"formula": "Ag3AsSe4", "space_group": "Pmn2_1", "property": "band gap", "method": {"name": "HSE06, without phonons or spin–orbit coupling, but for the values that name the coupling", "program": "dft", "known_error": "In our tests on 80 compounds of Cu or Ag, HSE06 missed the measured gap by 0.35 eV on average, and was usually too narrow."}, "notes": ["HSE06's band edges were sought on its k-mesh, at points where the ground state's bands lie at or near their edges, and where its own levels pointed to a narrower gap. So a place that symmetry doesn't fix is usually taken from those bands, and is only rough.", "Coordinates of k are in the reciprocal axes of the conventional cell."], "structure": {"cell": {"a": 7.97, "b": 7.409, "c": 6.664}, "sites": [["Ag", "2a", 0, 0.1627, 0], ["Ag", "4b", 0.2001, 0.2792, 0.3701], ["As", "2a", 0, 0.7996, 0.3993], ["Se", "2a", 0, 0.0755, 0.5756], ["Se", "2a", 0, 0.8132, 0.0466], ["Se", "4b", 0.2354, 0.6292, 0.4978]], "relaxed_in": "r²SCAN+rVV10", "starting_structure": "a guess, made by putting other elements into another crystal's structure, and relaxing or resizing it with learned potentials"}, "values": {"band_gap_eV": 0.92, "gap_type": "indirect", "valence_top_at": "near k = (0, 0, 0.39)", "conduction_bottom_at": "Γ", "least_direct_gap_eV": 0.97, "least_direct_gap_at": "Γ", "band_gap_with_spin_orbit_eV": 0.92}, "ground_state": {"method": "r²SCAN+rVV10", "program": "dft", "energy_above_hull_meV_per_atom": 39, "band_gap_eV": 0.33, "magnetic_order": "none"}, "notes_on_the_results": {"notes": ["Spin–orbit coupling doesn't change the gap in r²SCAN on this structure, and so is taken not to change HSE06's.", "The remaining notes are on the crystal's structure and ground state.", "An estimate puts this formula's other structure higher. It rests on a stored DFT result in the DFT code's r²SCAN, shifted by a fit to the scale of the DFT code's r²SCAN+rVV10. Only the shift depends on a structure that a learned potential relaxed."]}, "run_times": {"this_property": ["HSE06 single point with band energies (16 atoms, 54 k-points, bands at 7 k-points): 1.7 min on 16 vCPUs (AMD EPYC).", "HSE06 single point (16 atoms, 54 k-points): 5.5 min on 16 vCPUs (AMD EPYC).", "r²SCAN single point, 2 runs (16 atoms): 28 s (36 k-points) and 65 s (120 k-points) on 4 vCPUs (AMD EPYC).", "r²SCAN single point with band energies (16 atoms, 72 k-points, bands at 94 k-points): 37 s on 16 vCPUs (AMD EPYC).", "r²SCAN single point with band energies (16 atoms, 72 k-points, bands at 11 k-points): 51 s on 4 vCPUs (AMD EPYC).", "r²SCAN+SOC single point with band energies (16 atoms, 48 k-points, with a search for the band edges over many further k-points): 2.3 min on 16 vCPUs (AMD EPYC).", "Together these used 2.9 vCPU-hours.", "Of these, the runs added for a study of the band edges with spin–orbit coupling (methods run: r²SCAN, r²SCAN+SOC) used 57 vCPU-minutes.", "A calculation may also rest on runs that weren't added for it."]}}